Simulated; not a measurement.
{"formula": "Tl2Y4Cu4S9", "space_group": "C2/m", "property": "Bader charges", "method": {"name": "r²SCAN, with Bader's analysis of the density", "program": "our DFT code", "known_error": "In our tests on over 100 crystals, our DFT code's and VASP's mean charges of an element differed by 0.01 e in the median, and by about 0.3 e at most, in perchlorates, where our DFT code's match a calculation with all the electrons."}, "notes": ["Sites are numbered by element in the order of the structure's list, and are given only where an element's atoms differ by 0.05 e or more.", "A Bader charge is not an oxidation state: in a salt it's usually smaller, and in an alloy it also counts how the atoms share the space.", "Our own script averages the atoms' charges, and gives any maximum of the density on a bond between two like atoms of a non-metal or metalloid to those atoms.", "The values leave out spin–orbit coupling.", "The remaining notes are on the crystal's structure and ground state.", "r²SCAN puts Cu's and Ag's filled d levels too high, so such a compound's gap is typically 0.6 to 1.1 eV too narrow, and can close."], "values": {"mean_charges_e": {"Tl": 0.66, "Y": 2.0, "Cu": 0.46, "S": -1.24}, "charges_of_unlike_sites_e": {"Y1": 1.97, "Y2": 2.02, "S1": -1.41, "S2": -1.24, "S3": -1.29, "S4": -1.17, "S5": -1.17}, "mean_basin_volumes_Å3": {"Tl": 28.3, "Y": 14.2, "Cu": 13.5, "S": 26.5}}, "structure": {"cell": {"a": 13.753, "b": 3.935, "c": 15.93, "beta": 109.52}, "sites": [["Tl", "4i", 0.0244, 0, 0.7696], ["Y", "4i", 0.2331, 0, 0.6043], ["Y", "4i", 0.3456, 0, 0.9464], ["Cu", "4i", 0.2519, 0, 0.2302], ["Cu", "4i", 0.4318, 0, 0.5396], ["S", "2a", 0, 0, 0], ["S", "4i", 0.1368, 0, 0.4246], ["S", "4i", 0.2987, 0, 0.1023], ["S", "4i", 0.3446, 0, 0.7778], ["S", "4i", 0.3916, 0, 0.3756]], "relaxed_in": "r²SCAN", "starting_structure": "a guess, made by putting other elements into another crystal's structure, and relaxing or resizing it with learned potentials"}, "ground_state": {"method": "r²SCAN", "program": "our DFT code", "energy_above_hull_meV_per_atom": 1, "magnetic_order": "none"}, "run_times": {"this_property": ["Our DFT code, r²SCAN single point with Bader charges (19 atoms, 120 k-points): 8 s on 16 vCPUs (AMD EPYC)."]}}